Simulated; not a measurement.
{"formula": "In2SiS3", "space_group": "P-1", "property": "band gap", "method": {"name": "HSE06, without phonons or spin–orbit coupling, but for the values that name the coupling", "program": "dft", "known_error": "In our tests on 150 semiconductors to which it gave 1 to 4 eV, HSE06 missed the measured gap by 0.3 eV on average, and was up to about 1 eV too narrow in ionic ones."}, "notes": ["HSE06's band edges were sought on its k-mesh, at points where the ground state's bands lie at or near their edges, and where its own levels pointed to a narrower gap. So a place that symmetry doesn't fix is usually taken from those bands, and is only rough.", "Coordinates of k are in the reciprocal axes of the conventional cell."], "caution": "The crystal's structure or ground state is in some doubt; see the notes after the results.", "structure": {"cell": {"a": 6.379, "b": 6.73, "c": 8.462, "alpha": 107.47, "beta": 94.14, "gamma": 116.65}, "sites": [["In", "2i", 0.0952, 0.361, 0.1767], ["In", "2i", 0.3612, 0.2504, 0.5639], ["Si", "2i", 0.4534, 0.0316, 0.1673], ["S", "2i", 0.1092, 0.9488, 0.2095], ["S", "2i", 0.279, 0.8249, 0.6094], ["S", "2i", 0.4385, 0.728, 0.9718]], "relaxed_in": "r²SCAN+rVV10", "starting_structure": "a guess, made by putting other elements into another crystal's structure, and relaxing or resizing it with learned potentials"}, "values": {"band_gap_eV": 1.04, "gap_type": "indirect", "valence_top_at": "near k = (0.43, −0.52, 0.07)", "conduction_bottom_at": "near k = (0.21, −0.52, 0.31)", "least_direct_gap_eV": 1.11, "least_direct_gap_at": "near k = (0.36, −0.53, 0.18)", "band_gap_with_spin_orbit_eV": 1.02}, "ground_state": {"method": "r²SCAN+rVV10", "program": "dft", "energy_above_hull_meV_per_atom": 83, "band_gap_eV": 0.8, "magnetic_order": "none"}, "notes_on_the_results": {"notes": ["At their nearest, the two edges' k-points lie 0.28 Å⁻¹ apart.", "The gap with spin–orbit coupling is HSE06's, less the 0.02 eV that the coupling takes from the gap in r²SCAN on this structure.", "The remaining notes are on the crystal's structure and ground state.", "The crystal's strongest bonds, judged by their lengths, formed layers before its relaxation, and now form a three-dimensional network."]}, "run_times": {"this_property": ["HSE06 single point with band energies (12 atoms, 60 k-points, bands at 6 k-points): 18 s on 32 vCPUs (AMD EPYC).", "r²SCAN single point (12 atoms, 48 k-points): 10 s on 4 vCPUs (Intel Xeon).", "r²SCAN single point (12 atoms, 144 k-points): 9 s on 16 vCPUs (AMD EPYC).", "r²SCAN single point with band energies, 3 runs (12 atoms, 90 k-points): from 9 s (bands at 61 k-points) to 11 s (bands at 252 k-points) on 16 vCPUs (AMD EPYC), summing to 29 s.", "r²SCAN+SOC single point with band energies (12 atoms, 60 k-points, with a search for the band edges over many further k-points): 16 s on 16 vCPUs (AMD EPYC).", "Together these used 25 vCPU-minutes.", "Of these, the runs added for a study of the band edges with spin–orbit coupling (methods run: r²SCAN, r²SCAN+SOC) used 15 vCPU-minutes.", "A calculation may also rest on runs that weren't added for it."]}}